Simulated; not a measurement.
{"title": "Ordered monolayers of R–NH₂ (R = dodecyl) on bare MgO(100)", "method": "Plane-wave PAW DFT in VASP 6.6.1, at 0 K with no vibrations. rev-vdW-DF2 relaxed the structures, and r²SCAN+rVV10, optB88-vdW and BEEF-vdW are single points on those. The three vdW-DFs use VASP's recommended PAW datasets at 500 eV, and r²SCAN+rVV10 harder ones at 600 eV. The single points have real-space projectors, a dipole correction and on a metal a finer mesh of k-points than the relaxations. Smearing is Gaussian, of 0.15 eV on a metal and otherwise 0.03, and energies are extrapolated to none. At each density, rigid molecules with extended chains were packed from random starts, the learned potential PET-MAD-S with D3 relaxed and varied the best of those, and DFT relaxed the lowest few. The free molecule is the lowest of up to four conformers, with its chain extended. A second search on the potential began from the lowest arrangements of the heads and their protons that it had found with ethyl tails.", "known_errors": "This kind of calculation missed our marks against measured monolayers, each of which was compared at its measured density, or else at the one with the lowest energy per molecule. For 33 layers the change of work function was off by 0.5 to 0.6 eV (69 to 87%, by the functional), mostly too negative, which is about as poor as guessing one value. Only 8 of those were measured from a clean face, and there rev-vdW-DF2 was off by 0.4 eV (56%). The tilts of 22 were off by 23° (109%), mostly too large. The thicknesses of 13 were off by 18%, and the densities of 18 by 19%, both mostly too small. The energies are unchecked. A second, harder search of 55 random layers found a packing over 0.1 eV lower for 3 of them, by up to 0.3 eV (16%). It moved their changes of work function, which depend strongly on the packing, by about 0.14 eV (12%) on average, and by up to 1.6 eV. Finer k-points moved 16 layers' energies by at most 0.02 eV (0.3% on average). The layer is a perfect crystal with at most three molecules in its cell, on a flat face. So small a cell can space the heads unevenly, which overstates a layer's crowding. A real layer has disordered chains, domains and pinholes, and may rebuild the face, as thiolates do on Cu, Ag and Au by binding adatoms. The search started from the stated form of the head, with acidic protons free to move, so another form may be lower. No barrier to forming the layer, or to its falling apart, was calculated. The energies leave out the entropy that a gas loses on binding, and any solvent, so they don't by themselves say which density forms. ", "face": {"name": "bare MgO(100)", "made": "The slab was cut from the bulk crystal, with 3 planes, of which the lowest is held. Its back is bare and relaxed. It keeps the lattice constants of r²SCAN+rVV10, and was relaxed again in each layer's own cell."}, "molecule": {"formula": "C₁₂H₂₇N", "smiles": "NCCCCCCCCCCCC", "R": "dodecyl"}, "equation": "R–NH₂ → RNH₂*", "notation": "* marks what is on the face, and a negative energy is downhill from the clean face and the gas. A tilt is from the face's normal, and the thickness runs from the clean face's highest atom to each molecule's highest, both other than H, and is averaged over the cell's molecules. The change of work function is that of the vacuum level over the face, against that under the slab. It leaves out band bending.", "layers": [{"molecules_per_nm²": 4.55, "area_per_molecule_Å²": 22.0, "molecules_in_the_cell": 2, "k_points": "3×3", "energy_of_the_equation_per_molecule_eV": {"rev-vdW-DF2": -1.57, "r²SCAN+rVV10": -1.67, "optB88-vdW": -2.05, "BEEF-vdW": -1.16}, "energy_per_area_in_rev-vdW-DF2_eV_per_nm²": -7.1, "change_of_work_function_eV": {"rev-vdW-DF2": -1.49, "r²SCAN+rVV10": -1.49, "optB88-vdW": -1.51, "BEEF-vdW": -1.48}, "tilt_of_each_tail_degrees": [39, 39], "thickness_Å": 14.1, "gauche_bonds_within_the_cell's_tails": 0, "each_molecule's_bonds_to_the_face_Å": ["N–Mg 2.36", "N–Mg 2.37"], "packings_relaxed_with_the_potential": 240, "DFT's_other_packings_above_it_eV_per_molecule": [0.03, 0.06]}, {"molecules_per_nm²": 3.79, "area_per_molecule_Å²": 26.4, "molecules_in_the_cell": 1, "k_points": "3×4", "energy_of_the_equation_per_molecule_eV": {"rev-vdW-DF2": -1.56, "r²SCAN+rVV10": -1.67, "optB88-vdW": -2.04, "BEEF-vdW": -1.16}, "energy_per_area_in_rev-vdW-DF2_eV_per_nm²": -5.9, "change_of_work_function_eV": {"rev-vdW-DF2": -1.32, "r²SCAN+rVV10": -1.32, "optB88-vdW": -1.33, "BEEF-vdW": -1.32}, "tilt_of_each_tail_degrees": [50], "thickness_Å": 12.0, "gauche_bonds_within_the_cell's_tails": 0, "each_molecule's_bonds_to_the_face_Å": ["N–Mg 2.29"], "packings_relaxed_with_the_potential": 224, "DFT's_other_packings_above_it_eV_per_molecule": [0.08, 0.08]}, {"molecules_per_nm²": 3.25, "area_per_molecule_Å²": 30.8, "molecules_in_the_cell": 2, "k_points": "2×3", "energy_of_the_equation_per_molecule_eV": {"rev-vdW-DF2": -1.53, "r²SCAN+rVV10": -1.63, "optB88-vdW": -2.0, "BEEF-vdW": -1.2}, "energy_per_area_in_rev-vdW-DF2_eV_per_nm²": -5.0, "change_of_work_function_eV": {"rev-vdW-DF2": -1.38, "r²SCAN+rVV10": -1.39, "optB88-vdW": -1.39, "BEEF-vdW": -1.38}, "tilt_of_each_tail_degrees": [57, 55], "thickness_Å": 10.8, "gauche_bonds_within_the_cell's_tails": 0, "each_molecule's_bonds_to_the_face_Å": ["N–Mg 2.27", "N–Mg 2.28"], "packings_relaxed_with_the_potential": 239, "DFT's_other_packings_above_it_eV_per_molecule": [0.0, 0.15]}], "between_the_densities": {"molecules_per_nm²_with_the_lowest_energy_per_molecule": {"rev-vdW-DF2": 4.55, "r²SCAN+rVV10": 4.55, "optB88-vdW": 4.55, "BEEF-vdW": 3.25}, "one_density_is_within_0.05_eV_of_the_lowest_in_every_method": true, "energy_of_each_added_molecule_eV": {"from 3.25 to 3.79 per nm²": {"rev-vdW-DF2": -1.7, "r²SCAN+rVV10": -1.9, "optB88-vdW": -2.3, "BEEF-vdW": -0.9}, "from 3.79 to 4.55 per nm²": {"rev-vdW-DF2": -1.6, "r²SCAN+rVV10": -1.7, "optB88-vdW": -2.1, "BEEF-vdW": -1.2}}, "note": "An added molecule's energy is a small difference between two layers, which magnifies their errors several times."}, "structure_of_one_layer": {"molecules_per_nm²": 4.55, "cell_Å": [[-5.933, 2.966, 0.0], [-2.966, -5.933, 0.0], [0.0, 0.0, 42.0]], "atoms_Å": ["Mg -5.95 -0.01 1.04 held", "O -4.47 -1.49 1.00 held", "Mg -4.46 -1.48 3.14", "O -5.95 -0.00 3.14", "Mg -5.94 -0.00 5.21", "O -4.49 -1.51 5.26", "Mg -0.02 -0.01 1.04 held", "O -4.47 1.48 1.00 held", "Mg -4.47 1.47 3.15", "O -0.02 -0.01 3.16", "Mg -0.03 -0.03 5.35", "O -4.47 1.48 5.29", "Mg -2.98 -0.01 1.04 held", "O -1.50 -1.49 1.00 held", "Mg -1.50 -1.47 3.15", "O -2.98 -0.01 3.16", "Mg -3.01 -0.00 5.40", "O -1.50 -1.52 5.31", "Mg -5.95 -2.97 1.04 held", "O -4.47 -4.46 1.00 held", "Mg -4.47 -4.48 3.16", "O -5.95 -2.97 3.13", "Mg -5.94 -2.98 5.20", "O -4.46 -4.44 5.31", "Mg -2.98 -2.97 1.04 held", "O -7.43 -1.49 1.00 held", "Mg -7.44 -1.50 3.13", "O -2.98 -2.98 3.13", "Mg -2.99 -2.96 5.18", "O -7.41 -1.46 5.28", "N -2.84 -0.49 7.71", "C -3.72 -1.44 8.40", "C -3.07 -2.17 9.59", "C -4.01 -3.12 10.34", "C -3.32 -3.82 11.51", "C -4.21 -4.77 12.31", "C -3.49 -5.42 13.49", "C -4.37 -6.39 14.29", "C -3.66 -7.02 15.49", "C -4.55 -7.99 16.27", "C -3.86 -8.61 17.50", "C -4.76 -9.60 18.25", "C -4.10 -10.20 19.49", "H -1.96 -0.95 7.41", "H -2.58 0.28 8.34", "H -4.62 -0.90 8.73", "H -4.07 -2.17 7.64", "H -2.19 -2.73 9.22", "H -2.68 -1.42 10.30", "H -4.89 -2.57 10.70", "H -4.41 -3.89 9.64", "H -2.43 -4.37 11.14", "H -2.91 -3.05 12.20", "H -4.60 -5.56 11.63", "H -5.10 -4.23 12.67", "H -3.12 -4.63 14.17", "H -2.60 -5.96 13.13", "H -5.28 -5.86 14.65", "H -4.74 -7.19 13.62", "H -3.30 -6.23 16.17", "H -2.75 -7.55 15.14", "H -5.46 -7.47 16.60", "H -4.89 -8.80 15.60", "H -3.55 -7.81 18.19", "H -2.93 -9.12 17.18", "H -5.70 -9.09 18.54", "H -5.06 -10.41 17.56", "H -3.85 -9.42 20.22", "H -4.77 -10.93 19.99", "H -3.17 -10.73 19.23", "N -8.50 -2.39 7.60", "C -7.63 -3.03 8.60", "C -8.44 -4.01 9.44", "C -7.67 -4.61 10.61", "C -8.53 -5.57 11.43", "C -7.81 -6.20 12.62", "C -8.71 -7.15 13.41", "C -8.00 -7.79 14.61", "C -8.89 -8.76 15.39", "C -8.19 -9.37 16.60", "C -9.06 -10.35 17.39", "C -8.34 -10.97 18.59", "C -9.22 -11.95 19.37", "H -7.94 -1.76 6.99", "H -9.23 -1.84 8.05", "H -6.84 -3.58 8.05", "H -7.12 -2.30 9.26", "H -9.33 -3.48 9.84", "H -8.82 -4.81 8.78", "H -6.77 -5.14 10.25", "H -7.29 -3.80 11.27", "H -9.43 -5.03 11.79", "H -8.92 -6.37 10.77", "H -7.44 -5.40 13.30", "H -6.91 -6.73 12.27", "H -9.08 -7.95 12.74", "H -9.61 -6.61 13.76", "H -7.10 -8.33 14.26", "H -7.64 -7.00 15.29", "H -9.25 -9.56 14.72", "H -9.81 -8.23 15.73", "H -7.27 -9.90 16.26", "H -7.84 -8.56 17.27", "H -9.41 -11.16 16.72", "H -9.97 -9.83 17.74", "H -7.42 -11.48 18.24", "H -8.00 -10.16 19.27", "H -9.56 -12.77 18.72", "H -8.67 -12.40 20.22", "H -10.11 -11.45 19.77"]}, "run_times": ["rev-vdW-DF2 relaxation of a molecule in VASP, with the learned potential PET-MAD-S choosing the steps, 2 runs (40 atoms): 335 to 375 s each on 32 vCPUs (AMD EPYC).", "single points of a molecule in VASP, in rev-vdW-DF2, optB88-vdW, BEEF-vdW (40 atoms): 439 s on 32 vCPUs (AMD EPYC).", "single points of a molecule in VASP, in r²SCAN+rVV10 (40 atoms): 391 s on 32 vCPUs (AMD EPYC).", "search over packings with the learned potential PET-MAD-S and D3, 12 runs (50 to 122 atoms): 201 to 700 s each on 32 vCPUs (AMD EPYC, Intel Xeon).", "rev-vdW-DF2 relaxation in VASP, with the learned potential PET-MAD-S choosing the steps, 9 runs (58 to 122 atoms): 230 to 2,131 s each on 32 vCPUs (AMD EPYC, Intel Xeon).", "rev-vdW-DF2 relaxation in VASP, with the learned potential PET-MAD-S choosing the steps, 7 runs (18 to 42 atoms): 169 to 419 s each on 16 vCPUs (AMD EPYC).", "single points in VASP, in rev-vdW-DF2, optB88-vdW, BEEF-vdW, 3 runs (58 to 122 atoms): 332 to 491 s each on 32 vCPUs (AMD EPYC).", "single points in VASP, in r²SCAN+rVV10, 6 runs (18 to 122 atoms): 254 to 583 s each on 32 vCPUs (AMD EPYC, Intel Xeon).", "single points in VASP, in rev-vdW-DF2, with spin, 3 runs (58 to 122 atoms): 260 to 513 s each on 32 vCPUs (AMD EPYC, Intel Xeon).", "single points in VASP, in rev-vdW-DF2, optB88-vdW, BEEF-vdW, 3 runs (18 to 42 atoms): 394 to 588 s each on 16 vCPUs (AMD EPYC).", "search over packings with the learned potential PET-MAD-S and D3, 6 runs (28 to 58 atoms): 98 to 249 s each on 16 vCPUs (AMD EPYC, Intel Xeon)."]}